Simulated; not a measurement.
{"property": "binding of a point defect to a dislocation", "host": "Ru", "host_structure": "hcp", "dislocation": "prismatic ⟨a⟩ edge dislocation", "burgers_vector": "1/3⟨11-20⟩, 2.69 Å long", "line": "[0001]", "glide_plane": "{1-100}", "defect": "Mg in place of Ru", "series": ["Substitutes for Ru, and its vacancy, at the prismatic ⟨a⟩ edge dislocation in Ru, by defect", "Mg in place of Ru at the dislocations of Ru, by dislocation", "Substitutional Mg at the prismatic ⟨a⟩ edge dislocation in hcp elements, by host"], "definition": "The defect's energy in the perfect crystal less that at its best place found at the core, each over the same cell without it, so that a positive value means attraction. The defect is defined by the atoms added and removed, and may take any shape.", "cell": "A periodic cell of 648 atoms, 8.5 Å long along the line, has two straight dislocations of opposite sign. Each lies 21 Å from the nearest other, and the cell was strained to cancel its mean normal stresses across the line, which leaves shear stresses of up to 0.3 GPa. Like dislocations repeat every 37 Å on a glide plane, which makes a split or spread core narrower than a lone one. One dislocation takes the defect.", "method": "Plane-wave PAW DFT in our DFT code, at 0 K, with no vibrations or spin–orbit coupling. Every run has a cutoff of 330 eV (the middle of its fade, and below the program's default for many elements), with our DFT code's larger frozen core for Ru, and Gaussian smearing of 0.25 eV. PBEsol relaxed the structures, at its own lattice. The values in r²SCAN and RPBE are single points on those, scaled to each one's own volume. Each supercell's energy follows our DFT code's search for lower electronic states, magnetic ones included. The reference is a perfect supercell of 256 atoms with the same length along the line. Forces are under 0.02 eV/Å, with the atoms over 11 Å across the line from the defect held, on a 1×1×2 k-mesh that is shifted by a quarter step. Half-shifted meshes of 2×2×7 and 3×3×7 in the two cells, run from the same moments with no new search, change PBEsol's binding by -0.03 eV, which is added to each method's value. They also decide between places within 0.08 eV.", "search": "At the core the learned potential PET-MAD made 47 relaxations, from unlike sites and from random leaps. DFT relaxed 5 structures: the lowest of those and some sites picked for their strain or bonding. The perfect crystal was searched likewise, with 1 in DFT.", "known_errors": "This kind of calculation narrowly missed its check against measurements. r²SCAN gave 9 of 13 bindings within a factor of 1.5 (median error 18%), while H in Al, N in Fe, O in Ta and Ag in Al were 36 to 70% too weak. Differences between like cases had 13 of 16 signs right, but a median error of 53%, where 50% was allowed. That covers only the hosts Al, Fe, Ni, Cu, Ag, Ta and W. In a test with embedded-atom potentials, this cell bound a vacancy 27% more strongly in Mg and 57% more strongly in Zr than a cell over twice as wide. In 5 DFT repeats, a line at least half as long again changed the binding by 0.015 eV (3%) on average. In 11 random cases, a search twice as wide and from another seed changed none by over 0.03 eV (3%). On nine bindings in Al, Cu, Mo and W, eight of them in smaller cells, r²SCAN in VASP differed by 0.012 eV (2%) on average, and by at most 0.035 eV (9%). On 27 in Al, Nb and Ta it differed by 0.029 eV (4%) on average, and most for Fe, whose moments differed too: by 0.12 eV (14%) in Ta, and by 0.23 eV in Nb, where our DFT code found no binding. In 58 tests of r²SCAN, PBEsol and RPBE on small cells, these settings gave forces within 0.5% of those at 600 eV with the default cores.", "binding_energy_eV": {"PBEsol": 1.89, "r²SCAN": 1.88, "RPBE": 1.77}, "agreement": "All find attraction. They span 0.12 eV, or 6% of their mean size.", "by_place": {"about": "PBEsol's binding at each unlike place that it relaxed, on the relaxations' mesh, plus the finer meshes' change of the best place's binding. So the other rows can be 0.1 eV off.", "columns": ["x from the core's middle (Å)", "y", "the clean site's volume (% over the crystal's)", "nearest atoms", "binding (eV)"], "rows": [[-0.9, 1.3, 21.2, "12 Ru at 2.66–3.32 Å", 1.89], [2.0, 1.3, 13.3, "12 Ru at 2.65–3.24 Å", 1.54], [0.6, 2.0, 11.1, "9 Ru at 2.52–2.92 Å", 1.25], [0.5, -3.7, -5.0, "12 Ru at 2.58–2.70 Å", 0.02], [16.1, 0.2, 0.0, "12 Ru at 2.68–2.73 Å", -0.01, "between the dislocations"]]}, "structures_in_PBEsol": {"about": "Of the main states. Atoms are given in Å from the guest, with z along the line, and at the core y normal to {1-100}. The crystal's nearest neighbours are 2.66 Å apart. A Löwdin charge depends on its basis, and suits only a comparison of the two places.", "clean_core": {"atoms_unlike_the_crystal's_by_common_neighbour_analysis_in_4.25_ang_of_line": {"bcc": 1, "other": 9}}, "at_the_core": {"ang_from_the_core's_middle": 1.6, "side": "away from the extra half-plane (stretched)", "clean_site's_Voronoi_volume_percent_over_the_crystal's": 21.2, "nearest_atoms": "12 Ru at 2.66–3.32 Å", "ang_off_its_site": 0.22, "host_atoms_that_moved_over_0.3_bonds": 0, "Lowdin_charge_e": 1.13, "moment_added_to_the_cell_muB": 0.0, "atoms": ["Mg 0.00 0.00 0.00", "Ru 0.08 -2.65 0.00", "Ru -1.66 2.16 0.00", "Ru 1.72 2.11 0.00", "Ru -1.82 0.64 -2.16", "Ru -1.82 0.63 2.16", "Ru 1.86 0.59 2.16", "Ru 1.87 0.59 -2.16", "Ru -1.12 -1.72 -2.17", "Ru -1.12 -1.72 2.17", "Ru 1.31 -1.69 -2.14", "Ru 1.31 -1.69 2.14", "Ru -3.31 -0.09 0.00", "Ru 0.04 2.67 -2.10", "Ru 0.04 2.67 2.10", "Ru 3.43 -0.13 0.00", "Ru -2.41 -2.52 0.00", "Ru 2.58 -2.56 0.00"]}, "in_the_perfect_crystal": {"nearest_atoms": "12 Ru at 2.67–2.73 Å", "ang_off_its_site": 0.0, "host_atoms_that_moved_over_0.3_bonds": 0, "Lowdin_charge_e": 1.16, "moment_added_to_the_cell_muB": 0.0, "atoms": ["Mg 0.00 0.00 0.00", "Ru -1.36 -0.78 -2.17", "Ru -1.36 -0.78 2.17", "Ru 1.36 -0.78 2.17", "Ru 0.00 1.57 2.17", "Ru 0.00 1.57 -2.17", "Ru 1.36 -0.78 -2.17", "Ru 2.73 0.00 0.00", "Ru 1.37 2.36 0.00", "Ru 1.36 -2.36 0.00", "Ru -1.37 2.36 0.00", "Ru -2.73 0.00 0.00", "Ru -1.36 -2.37 0.00", "Ru 0.00 -3.10 -2.12", "Ru 0.00 -3.10 2.13", "Ru -2.68 1.55 2.13", "Ru -2.68 1.55 -2.12", "Ru 2.69 1.55 -2.12", "Ru 2.69 1.55 2.12"]}}, "run_times": ["PBEsol relaxation of the host alone in the dipole's cell, with a search for lower electronic states, in our DFT code (648 atoms): 195 s on one H200.", "a search of a defect's sites and shapes, with the learned potential PET-MAD, 2 runs (256 to 648 atoms): 81 to 181 s each on 16 vCPUs (AMD EPYC).", "PBEsol relaxation of the defect in the dipole's cell, with a search for lower electronic states, in our DFT code, 5 runs (648 atoms): 145 to 169 s each on one H200.", "PBEsol single point of the host alone in the dipole's cell, on a finer mesh, in our DFT code (648 atoms): 81 s on one H200.", "PBEsol single point of the defect in the dipole's cell, on a finer mesh, in our DFT code (648 atoms): 86 s on one H200.", "r²SCAN single point of the defect in the dipole's cell, with a search for lower electronic states, in our DFT code (648 atoms): 331 s on one H200.", "r²SCAN single point of the host alone in the dipole's cell, with a search for lower electronic states, in our DFT code (648 atoms): 259 s on one H200.", "RPBE single point of the defect in the dipole's cell, with a search for lower electronic states, in our DFT code (648 atoms): 148 s on one H200.", "RPBE single point of the host alone in the dipole's cell, with a search for lower electronic states, in our DFT code (648 atoms): 136 s on one H200.", "PBEsol relaxation of the host alone in the perfect supercell, with a search for lower electronic states, in our DFT code (256 atoms): 602 s on 16 vCPUs (AMD EPYC).", "PBEsol relaxation of the defect in the perfect supercell, with a search for lower electronic states, in our DFT code (256 atoms): 784 s on 16 vCPUs (AMD EPYC).", "PBEsol single point of the host alone in the perfect supercell, on a finer mesh, in our DFT code (256 atoms): 25 s on one H200.", "PBEsol single point of the defect in the perfect supercell, on a finer mesh, in our DFT code (256 atoms): 28 s on one H200.", "r²SCAN single point of the defect in the perfect supercell, with a search for lower electronic states, in our DFT code (256 atoms): 1,071 s on 16 vCPUs (AMD EPYC).", "r²SCAN single point of the host alone in the perfect supercell, with a search for lower electronic states, in our DFT code (256 atoms): 907 s on 16 vCPUs (AMD EPYC).", "RPBE single point of the defect in the perfect supercell, with a search for lower electronic states, in our DFT code (256 atoms): 811 s on 16 vCPUs (AMD EPYC).", "RPBE single point of the host alone in the perfect supercell, with a search for lower electronic states, in our DFT code (256 atoms): 582 s on 16 vCPUs (AMD EPYC)."]}